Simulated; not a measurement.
{"property": "nucleation of a metal on a surface: a small cluster, flat against heaped", "metal": "Pd", "atoms": 2, "substrate": "Ag(111)", "series": ["Pd clusters on Ag(111), by the number of atoms", "Clusters of 2 atoms on Ag(111), by the metal", "Clusters of 2 Pd atoms, by the substrate"], "slab": "The slab was cut from the bulk crystal, and its lowest 32 atoms are held. Its cell has 64 atoms.", "method": "Plane-wave PAW DFT, with a dipole correction, a 3×3 k-mesh and 0.15 eV of Gaussian smearing, from which the energies are extrapolated to none. r²SCAN+rVV10 (cutoff 450 eV) chose the structures. RPBE (420 eV) and PBEsol (420 eV) relaxed those again wherever they give a value, with no wider search. Each of these has its own lattice constant. In the DFT code each final energy had a search for lower electronic states with collinear spins, which doesn't try every magnetic order. There is no spin–orbit, zero-point or thermal term, and no vibrations were calculated. The free atom is in each method's lowest state, which needn't be the real atom's.", "search": "The learned potentials PET-MAD-S v1.6.0 and PET-OMat-S v1.0.0 (with D3) relaxed 200 random, grown and altered starts, and any that split or came within 4.3 Å of its periodic image was dropped. r²SCAN+rVV10 at 450 eV on a 2×2 k-mesh shifted off Γ began to relax 6 of their low structures, and went on with 4, of which 2 had the full settings. A potential also chose some of the relaxations' steps, but every structure here ends on DFT's own forces (at most 0.06 eV/Å, or 0.08 in the other relaxed methods).", "definitions": "A cluster is heaped if an atom sits on top of others, or stands over 1.2 Å above one and clearly further from the slab, so an upright one counts. Any other is called flat, and can be tilted, puckered or even three-dimensional. Either may be a saddle. One under which a bond of the slab has parted counts apart, as reacted. Reactions, alloying and defects weren't searched for. But for their difference, the energies are of the lower of flat and heaped, and a positive binding is a gain.", "known_errors": "This method missed our own marks against measurements. In r²SCAN+rVV10, dimers' binding on metals had a median error of 47% (0.09 eV; always guessing the measured median gives 34%), too strong in 6 of 14, with the right sign in 10 of 11 changes over 0.1 eV. Lone atoms' binding, nearly all on metals, had a median error of 26% (0.53 eV; always guessing the measured median gives 15%), too strong in 21 of 26, with the right sign in 48 of 62 changes over 0.1 eV. Whether the flat cluster of six is the lower gave the observed wetting in 50 of 59 pairs, and wrongly said 'wets' in 9 and 'does not wet' in 0, while guessing that metals alone are wetted gets 50. No nitride, silica or passivated face was among these. A search of twice the effort from another seed, on 25 random pairs of this sort, ended over 0.1 eV lower for 8 of 129 structures and as much higher for 1 (by at most 1.2 eV, or 11% of that one's binding against free atoms). It found 6 forms that the first hadn't, and missed 3. With a denser mesh (and a metal one layer thicker) or a wider sheet, the binding per atom of 12 clusters of four against free atoms moved by at most 0.09 eV (2%). Heaped less flat moved by at most 0.11 eV (10% of its mean size), but for one case whose new search missed the lowest heap, by 2.0 eV.", "doubts": ["Bulk Pd is magnetic in r²SCAN+rVV10 and RPBE, which the real metal isn't."], "energies_eV": {"binding per atom, against lone adatoms": {"r²SCAN+rVV10": 0.21, "RPBE": 0.16, "PBEsol": 0.23}, "binding of the last atom, against a lone adatom": {"r²SCAN+rVV10": 0.43, "RPBE": 0.32, "PBEsol": 0.47}, "energy per atom over the bulk metal": {"r²SCAN+rVV10": 1.16, "RPBE": 0.87, "PBEsol": 1.24}, "binding per atom, against free atoms": {"r²SCAN+rVV10": 3.28, "RPBE": 2.23, "PBEsol": 3.21}}, "agreement_on_the_sign": {"binding per atom, against lone adatoms": "all 3 methods agree"}, "forms_not_found": {"heaped": "The potentials' search gave no heaped structure, so DFT tried none."}, "structures_in_r²SCAN+rVV10": {"surface_cell_ang": [[11.53, 0.0], [5.77, 9.99]], "flat": {"shape": "a line", "raised_atoms": 0, "distances_between_neighbours_ang": [2.67], "each_atom's_nearest_in_the_slab_ang": ["Ag 2.64, Ag 2.66, Ag 2.68", "Ag 2.65, Ag 2.66, Ag 2.68"], "heights_over_the_clean_slab's_highest_atom_but_H_ang": [2.0, 2.0], "largest_move_of_a_slab_atom_but_H_ang": 0.14, "bader_charge_e": -0.31, "atoms'_Hirshfeld_moments_muB": [0.0, 0.0], "moment_of_the_cell_muB": 0.0, "work_function_eV": 4.49, "binding_within_the_cluster_lifted_off_and_frozen_eV": 1.39, "binding_of_that_frozen_cluster_to_the_slab_eV": 5.17, "distance_to_its_periodic_image_ang": 8.9, "atoms_from_its_middle_ang": ["Pd -0.66 -1.16 0.00", "Pd 0.66 1.16 0.00"], "nearest_slab_atoms_ang": ["Ag 0.78 -2.12 -2.00", "Ag 2.21 0.37 -1.99", "Ag -0.78 0.44 -2.12", "Ag 0.72 2.94 -2.00", "Ag -2.19 -2.11 -1.99"]}}, "lone_adatom": {"binding_against_the_free_atom_eV": {"r²SCAN+rVV10": 3.07, "RPBE": 2.07, "PBEsol": 2.97}, "in_r²SCAN+rVV10": {"each_atom's_nearest_in_the_slab_ang": ["Ag 2.62, Ag 2.62, Ag 2.63"], "heights_over_the_clean_slab's_highest_atom_but_H_ang": [1.94], "largest_move_of_a_slab_atom_but_H_ang": 0.08, "bader_charge_e": -0.16, "atoms'_Hirshfeld_moments_muB": [0.0], "moment_of_the_cell_muB": 0.0, "work_function_eV": 4.46}}, "free_atom's_unpaired_electrons": {"r²SCAN+rVV10": 0.0, "RPBE": 0.0, "PBEsol": 0.0}, "bulk_metal_cohesive_energy_eV": {"r²SCAN+rVV10": 4.44, "RPBE": 3.09, "PBEsol": 4.44}, "clean_slab_in_r²SCAN+rVV10": {"work_function_eV": 4.53}, "run_times": ["search for a cluster's structures on the learned potential PET-MAD-S v1.6.0, 2 runs (65 to 66 atoms): 140 to 240 s each on 8 vCPUs (AMD EPYC).", "search for a cluster's structures on the learned potential PET-OMat-S v1.0.0, 2 runs (65 to 66 atoms): 46 to 130 s each on 8 vCPUs (AMD EPYC, Intel Xeon).", "r²SCAN+rVV10 points of a first look at a cluster (first steps chosen on PET-MAD-S v1.6.0, corrected to them), in the DFT code, 5 runs (65 to 66 atoms): 17 to 29 s each on one H100.", "r²SCAN+rVV10 points of a first look at a cluster (first steps chosen on PET-OMat-S v1.0.0, corrected to them), in the DFT code, 5 runs (65 to 66 atoms): 15 to 30 s each on one H100.", "r²SCAN+rVV10 points that relax a cluster, with the search for lower states (first steps chosen on PET-OMat-S v1.0.0, corrected to them), in the DFT code, 2 runs (66 atoms): 36 s each on one H100.", "RPBE points that relax a cluster, with the search for lower states (first steps chosen on PET-OMat-S v1.0.0, corrected to them), in the DFT code (66 atoms): 30 s on one H100.", "PBEsol points that relax a cluster, with the search for lower states (first steps chosen on PET-OMat-S v1.0.0, corrected to them), in the DFT code (66 atoms): 32 s on one H100.", "r²SCAN+rVV10 single points of a cluster lifted off its slab, with the search for lower states, in the DFT code (2 atoms): 11 s on one H100.", "r²SCAN+rVV10 relaxation of a bulk metal in the DFT code, 2 runs (1 atoms): 8 to 9 s each on 8 vCPUs (AMD EPYC).", "r²SCAN+rVV10 relaxation of a clean slab (64 atoms): 332 s on 16 vCPUs (AMD EPYC).", "test of whether clusters break a slab's bonds, on the learned potential PET-MAD-S v1.6.0 (68 atoms): 78 s on 4 vCPUs (AMD EPYC).", "test of whether clusters break a slab's bonds, on the learned potential PET-OMat-S v1.0.0 (68 atoms): 52 s on 4 vCPUs (AMD EPYC).", "r²SCAN+rVV10 points that relax a cluster, with the search for lower states (first steps chosen on PET-MAD-S v1.6.0, corrected to them), in the DFT code, 2 runs (65 atoms): 37 to 40 s each on one H100.", "RPBE relaxation of a bulk metal in the DFT code, 2 runs (1 atoms): 8 to 12 s each on 8 vCPUs (AMD EPYC).", "RPBE relaxation of a clean slab, 2 runs (64 atoms): 20 to 197 s each on 16 vCPUs (AMD EPYC).", "RPBE points that relax a cluster, with the search for lower states (first steps chosen on PET-MAD-S v1.6.0, corrected to them), in the DFT code (65 atoms): 43 s on one H100.", "PBEsol relaxation of a bulk metal in the DFT code, 2 runs (1 atoms): 7 to 8 s each on 8 vCPUs (AMD EPYC).", "PBEsol relaxation of a clean slab, 2 runs (64 atoms): 19 to 202 s each on 16 vCPUs (AMD EPYC).", "PBEsol points that relax a cluster, with the search for lower states (first steps chosen on PET-MAD-S v1.6.0, corrected to them), in the DFT code (65 atoms): 29 s on one H100.", "r²SCAN+rVV10 single point of a clean slab, with the search for lower states, in the DFT code (64 atoms): 331 s on 16 vCPUs (AMD EPYC).", "r²SCAN+rVV10 states of a free atom in the DFT code (1 atoms): 108 s on 8 vCPUs (AMD EPYC).", "RPBE single point of a clean slab, with the search for lower states, in the DFT code (64 atoms): 211 s on 16 vCPUs (AMD EPYC).", "RPBE states of a free atom in the DFT code (1 atoms): 18 s on 8 vCPUs (AMD EPYC).", "PBEsol single point of a clean slab, with the search for lower states, in the DFT code (64 atoms): 175 s on 16 vCPUs (AMD EPYC).", "PBEsol states of a free atom in the DFT code (1 atoms): 14 s on 8 vCPUs (AMD EPYC)."]}